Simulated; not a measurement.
{"subject": "a clean grain boundary", "material": "WSi2 (C11b)", "boundary": "(307)[010] symmetric tilt boundary", "method": "Plane-wave PAW DFT in our DFT code, at 0 K, without vibrations or spin–orbit coupling. The cell is a periodic bicrystal of 102 atoms, with two equivalent boundaries about 13 Å apart. r²SCAN relaxed its atoms (to 0.01 eV/Å, from a shaken start in place of the program's test for saddles) and its third vector, with the other two held at r²SCAN's bulk lattice. The boundary's energy is the bicrystal's excess over the perfect crystal, on the same k-points in the plane. The work of separation is the energy to part one boundary into two faces in the same repeat, so it has no plastic work and no larger reconstruction. The faces are as the cut leaves them, and may keep part of the boundary. They may also be rough, or rebuild within that repeat as they relax. r²SCAN relaxed the faces on a coarser mesh, and their energy is on the bicrystal's. The values in PBEsol and RPBE are single points on r²SCAN's structures, scaled evenly to each method's own bulk volume. The bicrystal's mesh has 72 k-points, a Gaussian smearing of 0.15 eV is extrapolated to none, and the smooth cutoff's middle is 450 eV in r²SCAN, 450 eV in PBEsol and 450 eV in RPBE. The search for lower electronic states was on for these energies.", "search": "Potentials only proposed the structures. 1,395 trials, many with annealing, varied the grains' slide and the boundary's number of atoms, in repeats of up to 2 coincidence cells, at the crystal's own composition. Most ran on the learned potential NEP89, and the learned potential PET-MAD ranked the best. The first two searches, which were independent, ended on the same energy. r²SCAN relaxed 4 candidates, and this is the lowest that ended soundly, or the simplest within 0.003 J/m² plus 0.7% of it. The cut is the weakest that the potential found in 772 trials, in the boundary's own repeat and a larger one. It tried flat and wavy cuts, and others from annealing which side each atom goes to, on a fitted count of broken bonds.", "lab_check": "Our energies of conducting compounds' boundaries have no lab check, as we found no usable measurement.", "our_tests": "These are of samples from all our crystals. Of 62 boundaries searched again, about three times as long and from other seeds, 4 fell by 3 to 5% in energy and no other by over 1%. In 30, grains 1.7 times as thick changed the energy by 1.3% on average (at most 6.5%), and the excess volume by 0.03 Å (10% of its mean). Relaxing 13 again, with no symmetry and the program's own tolerances and test for saddles, left 12 within 0.5%, while one grain of the other transformed. On six, VASP's r²SCAN was within 3% of our DFT code's in the work of separation, and in the energy within 4%, or 0.003 J/m² for a twin of 0.02.", "doubts": ["Its work of separation is an upper bound, as a larger repeat or a further search may find a weaker cut."], "geometry": {"relation": "The upper grain is the lower one turned by 180° about the boundary's normal.", "disorientation_deg": 88, "lower_grain's_directions": {"x": "[010]", "y": "[-703]"}, "r²SCAN_lattice_constants_A": [3.212, 3.212, 7.804], "in_series": ["symmetric tilt about [010], at 92° (the tilt angle, which is 0° on (001))"]}, "boundary_energy_J_m2": {"r²SCAN": 1.777, "PBEsol": 1.736, "RPBE": 1.569}, "r²SCAN_plain_faces": {"about": "r²SCAN relaxed the perfect crystal's slab, 14 Å thick or more and in its smallest repeat, at the flat cut on this plane that the potential found weakest. Where the grains' planes differ, it's the mean of their two slabs. The work to those faces is the work of that cleaving less the boundary's energy.", "work_of_cleaving_the_perfect_crystal_J_m2": 5.09, "work_of_separation_to_those_faces_J_m2": 3.31}, "r²SCAN_form": {"about": "A bond joins unlike atoms within 3.27 Å, so any between like atoms go uncounted. An atom is disturbed if its nearest shells, of twelve or more atoms, lie, as a root mean square, over a tenth of the shortest bond from their places in either grain. A hole's radius is the distance from its middle to the nearest nucleus. Counts are for one boundary.", "excess_volume_A3_per_A2": 0.17, "repeat_in_coincidence_cells": 1, "repeat's_area_A2": 52.1, "the_boundary's_plane_is": "no mirror or glide plane", "disturbed_atoms_per_nm2": 32.6, "net_bonds_missing_per_nm2": 9.6, "bonds_cut_in_separation_per_nm2": 36.5, "shortest_distances_A": {"bicrystal": {"Si–Si": 2.29, "Si–W": 2.4, "W–W": 3.03}, "bulk": {"Si–Si": 2.58, "Si–W": 2.61, "W–W": 3.21}}, "roomiest_hole's_radius_A": {"bicrystal": 2.1, "bulk": 1.74}}, "r²SCAN_sites": {"about": "The 12 most disturbed of the boundary's unlike sites, and then the bulk's.", "columns": ["element", "height_over_the_boundary_A", "in_each_repeat", "bonds", "shortest_bond_A", "mean_bond_A", "voronoi_volume_A3", "bader_charge_e"], "rows": [["Si", 0.15, 1, 3, 2.59, 2.78, 14.0, -0.12], ["W", -0.66, 1, 8, 2.4, 2.49, 12.7, -0.04], ["W", -2.04, 1, 8, 2.46, 2.57, 14.2, 0.09], ["Si", 0.77, 1, 6, 2.4, 2.47, 13.7, -0.21], ["W", 0.4, 1, 8, 2.48, 2.58, 14.5, 0.2], ["Si", 1.11, 1, 4, 2.43, 2.53, 13.3, 0.0], ["Si", 0.27, 1, 4, 2.46, 2.54, 14.2, -0.07], ["Si", 1.21, 1, 6, 2.58, 2.77, 14.9, -0.13], ["Si", -1.84, 1, 3, 2.54, 2.56, 13.6, 0.14], ["Si", 1.85, 1, 4, 2.51, 2.76, 13.9, -0.05], ["Si", -2.19, 1, 6, 2.56, 2.66, 15.1, -0.15], ["W", 1.2, 1, 10, 2.52, 2.61, 13.3, 0.05], ["W", "bulk", null, 10, 2.61, 2.61, 13.4, 0.1], ["Si", "bulk", null, 5, 2.61, 2.61, 13.4, -0.05]]}, "r²SCAN_other_forms": [{"repeat_in_coincidence_cells": 2, "boundary_energy_J_m2": 2.017, "excess_volume_A3_per_A2": 0.26}, {"repeat_in_coincidence_cells": 1, "boundary_energy_J_m2": 2.202, "excess_volume_A3_per_A2": 0.34}], "r²SCAN_structure": {"about": "The relaxed bicrystal, in Cartesian Å. One boundary lies at z = 13.30, and the other at about 0.", "cell": [[3.212, 0.0, 0.0], [-1.606, 16.229, 0.0], [0.0, 0.0, 26.602]], "atoms": ["Si 0.80 14.45 0.15", "Si -0.80 12.11 0.27", "W 0.80 10.11 0.40", "Si -0.80 8.25 0.77", "Si 0.80 5.52 1.11", "W 2.41 3.58 1.20", "Si 0.80 1.56 1.21", "Si 0.80 15.98 1.85", "W -0.80 13.90 2.10", "Si 0.80 11.90 2.23", "Si -0.80 9.89 2.48", "W 0.80 7.68 2.66", "Si 2.41 5.60 3.04", "Si 0.80 3.50 3.27", "W 2.41 1.54 3.61", "Si -0.80 15.76 3.88", "Si 0.80 13.71 4.12", "W -0.80 11.65 4.33", "Si 0.80 9.60 4.56", "Si 2.41 7.54 4.78", "W 0.80 5.49 5.05", "Si 2.41 3.44 5.37", "Si 0.80 1.39 5.63", "W 0.80 15.57 5.93", "Si -0.80 13.54 6.18", "Si 0.80 11.47 6.38", "W -0.80 9.42 6.60", "Si 0.80 7.37 6.89", "Si 2.41 5.31 7.14", "W 0.80 3.28 7.41", "Si 2.41 1.23 7.69", "Si -0.80 15.40 7.97", "W 0.80 13.36 8.23", "Si -0.80 11.32 8.46", "Si 0.80 9.25 8.67", "W 2.41 7.21 8.93", "Si 0.80 5.18 9.22", "Si 2.41 3.10 9.47", "W 0.80 1.05 9.72", "Si 0.80 15.23 10.08", "Si -0.80 13.20 10.31", "W 0.80 11.17 10.48", "Si -0.80 9.06 10.70", "Si 0.80 7.00 11.11", "W 2.41 4.94 11.26", "Si 0.80 2.99 11.46", "Si 2.41 0.85 11.76", "W -0.80 15.10 12.20", "Si 0.80 13.06 12.41", "Si -0.80 10.99 12.51", "W 0.80 9.05 12.64", "Si 0.80 1.78 13.45", "Si 2.41 4.12 13.58", "W 0.80 6.12 13.70", "Si 2.41 7.98 14.07", "Si 0.80 10.71 14.41", "W -0.80 12.65 14.50", "Si 0.80 14.67 14.51", "Si 0.80 0.24 15.16", "W 2.41 2.33 15.40", "Si 0.80 4.33 15.53", "Si 2.41 6.34 15.78", "W 0.80 8.55 15.96", "Si -0.80 10.63 16.34", "Si 0.80 12.73 16.57", "W -0.80 14.68 16.91", "Si 2.41 0.47 17.18", "Si 0.80 2.52 17.42", "W 2.41 4.58 17.64", "Si 0.80 6.63 17.86", "Si -0.80 8.69 18.08", "W 0.80 10.73 18.35", "Si -0.80 12.79 18.67", "Si 0.80 14.84 18.93", "W 0.80 0.66 19.23", "Si 2.41 2.69 19.48", "Si 0.80 4.75 19.68", "W 2.41 6.81 19.90", "Si 0.80 8.86 20.19", "Si -0.80 10.92 20.44", "W 0.80 12.95 20.71", "Si -0.80 15.00 20.99", "Si 2.41 0.83 21.27", "W 0.80 2.87 21.53", "Si 2.41 4.91 21.76", "Si 0.80 6.98 21.97", "W -0.80 9.02 22.23", "Si 0.80 11.05 22.52", "Si -0.80 13.13 22.77", "W 0.80 15.17 23.02", "Si 0.80 0.99 23.38", "Si 2.41 3.03 23.62", "W 0.80 5.06 23.78", "Si 2.41 7.17 24.00", "Si 0.80 9.23 24.41", "W -0.80 11.29 24.56", "Si 0.80 13.24 24.76", "Si -0.80 15.38 25.06", "W 2.41 1.13 25.50", "Si 0.80 3.16 25.71", "Si 2.41 5.23 25.81", "W 0.80 7.18 25.95"]}, "run_times": ["search for the boundary's low forms, on the learned potential NEP89 (in LAMMPS) and the learned potential PET-MAD, 2 runs: 1,164 to 1,412 s each on 16 vCPUs (AMD EPYC).", "r²SCAN relaxation of the bulk, in our DFT code (3 atoms): 136 s on 16 vCPUs (AMD EPYC).", "r²SCAN relaxation of one form of the boundary, with single points of it and of the perfect crystal, in our DFT code, 3 runs (102 atoms): 326 to 355 s each on 16 vCPUs (AMD EPYC).", "r²SCAN relaxation of one form of the boundary, with single points of it and of the perfect crystal, in our DFT code (210 atoms): 476 s on 32 vCPUs (AMD EPYC).", "r²SCAN single points of the bicrystal and the perfect crystal, in our DFT code, 3 runs (102 to 210 atoms): 696 to 1,549 s each on 32 vCPUs (AMD EPYC, Intel Xeon).", "search for the weakest cut, on the learned potential PET-MAD, 2 runs (102 to 204 atoms): 130 to 172 s each on 16 vCPUs (AMD EPYC, Intel Xeon).", "r²SCAN relaxation and single point of the cleaved cell, in our DFT code, 2 runs (102 atoms): 919 to 2,008 s each on 32 vCPUs (AMD EPYC, Intel Xeon).", "search for the weakest cut, by annealing on broken bonds and then on the learned potential PET-MAD, 2 runs (102 to 204 atoms): 323 to 475 s each on 16 vCPUs (AMD EPYC, Intel Xeon).", "r²SCAN relaxation and single point of the cleaved cell, in our DFT code, 2 runs (57 to 102 atoms): 29 to 54 s each on one H100.", "PBEsol relaxation of the bulk, in our DFT code (3 atoms): 106 s on 16 vCPUs (AMD EPYC).", "PBEsol single points of the bicrystal and the perfect crystal, in our DFT code (102 atoms): 767 s on 16 vCPUs (AMD EPYC).", "PBEsol single point of the cleaved cell, in our DFT code (102 atoms): 25 s on one H100.", "RPBE relaxation of the bulk, in our DFT code (3 atoms): 105 s on 16 vCPUs (AMD EPYC).", "RPBE single points of the bicrystal and the perfect crystal, in our DFT code (51 atoms): 793 s on 16 vCPUs (AMD EPYC).", "RPBE single point of the cleaved cell, in our DFT code (102 atoms): 37 s on one H100.", "search for the perfect crystal's weakest flat cut, on the learned potential PET-MAD (57 atoms): 31 s on 8 vCPUs (AMD EPYC)."]}